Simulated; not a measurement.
{"material": "R-3m NiBr₂(0001) on Fm-3m Cs₂TeBr₆(111)", "family": "junctions of semiconductors and insulators", "design": {"substrate": "Cs2TeBr6", "film": "NiBr2", "fit": 1}, "method": "One abrupt interface between two stoichiometric slabs in vacuum, at 0 K, with the film strained to the substrate. Indices are on the axes of each space group's standard setting. Each crystal was relaxed beforehand in r²SCAN+rVV10 in VASP. The learned potential PET-MAD ranked its faces and endings, and with D3 chose the arrangement, and but for magnetic metals and some other magnets set the film's thinning and inner displacements and each slab's far face, which DFT holds as they are. r²SCAN+rVV10 in our DFT code (PAW, 480 eV, dipole correction) relaxed up to 6 Å on each side of the interface, and the same atoms of each slab alone, for up to three pairs of endings. The values are those of the pair with the highest work of separation less the cost of its two cuts, which is the potential's less what the bare slabs gain in DFT. Band edges are those of the unstrained bulk crystals in HSE06, plus any spin–orbit shift from r²SCAN in VASP, lined up by the atoms' potentials in each slab's middle, and followed to the interface along any field there.", "check_against_measurements": {"summary": "The valence offsets were compared with published measurements on 103 pairs, whatever face was measured, and the conduction offsets on 40, many of them derived from measured gaps. They were 0.91 and 0.93 eV off (root mean square). Half of the valence offsets were within 0.38 eV, but 19 missed by over 1 eV, and the worst by 3.9 eV. Sorted afterwards, those with a face that is said to be made neutral by a partly filled plane, or with a warning of a field, did no better than predicting no change, and those with a gap of over 6 eV were about 1.2 eV off. The work and the dipole are unchecked. About a fifth of the library was added after this comparison: most of its magnets, ordered alloys and semimetals, every crystal of over 24 atoms, and those with Pr, Nd or a noble gas.", "properties": {"valence offset": {"bar": "missed, with a mean error in a change of 0.92 eV, against a bar of 0.35 and 1.76 for predicting no change", "least_change_taken_as_resolved": "0.95 eV"}, "conduction offset": {"bar": "missed, with a mean error in a change of 0.70 eV, against a bar of 0.35 and 1.42 for predicting no change", "least_change_taken_as_resolved": "0.95 eV"}}}, "known_limit": "Our DFT code often warns that a k-mesh, which is shifted off Γ, lacks the crystal's symmetry. For 107 bulk crystals with that warning, the HSE06 gaps were within 0.1 eV of VASP's. Its effect on the slabs is untested.", "warnings": ["HSE06 can miss a magnet's gap by over 1 eV. It makes those of iron(III)'s and chromium(III)'s oxides too wide, and those of manganese(II)'s compounds too narrow.", "Nothing tests how far the two crystals would react in time, or whether this interface could be grown. Other faces, endings or oxygen contents can give very different values."], "substrate": {"formula": "Cs2TeBr6", "space_group": "Fm-3m", "lattice_lengths_A": [10.878, 10.878, 10.878], "face": "(111)", "cells_in_the_ending": 1, "outer_planes_before_relaxing": "CsBr₃, Te at 1.6 Å", "on_the_relaxed_bare_face": "each element's outermost atom lies at a depth of 0.0 Å for Br, 0.2 Å for Cs and 1.5 Å for Te", "hse06_gap_eV": 2.44, "r2scan_rvv10_gap_without_spin_orbit_coupling_eV": 2.11, "spin_orbit_coupling_included": true, "bare_ionisation_energy_eV": 6.23, "bare_electron_affinity_eV": 3.8}, "film": {"formula": "NiBr2", "space_group": "R-3m", "lattice_lengths_A": [3.643, 3.643, 18.213], "face": "(0001)", "cells_in_the_ending": 1, "outer_planes_before_relaxing": "Br, Ni at 1.4 Å, Br at 2.8 Å", "on_the_relaxed_bare_face": "each element's outermost atom lies at a depth of 0.0 Å for Br and 1.4 Å for Ni", "note": "The lattice lengths are the unstrained crystal's, and the bare levels the strained film's.", "hse06_gap_eV": 3.28, "r2scan_rvv10_gap_without_spin_orbit_coupling_eV": 1.82, "spin_orbit_coupling_included": true, "bare_ionisation_energy_eV": 7.19, "bare_electron_affinity_eV": 3.9}, "fit": "13 cells of NiBr₂(0001) on 3 of Cs₂TeBr₆(111), with [7-5-20] along [1-21], in 153.7 Å² and 198 atoms; the film is strained by +1.4% and +1.4% in the plane and −1.6% along its normal", "values": {"valence_offset_eV": -0.97, "conduction_offset_eV": -0.12, "work_of_separation_J_per_m2": 0.19, "shortest_distance_across_A": 3.64, "interface_dipole_eV": -0.02, "alignment": "between types I and II, as the two conduction edges are nearly level"}, "standard_errors": {}, "definitions": {"valence_offset_eV": "The film's valence edge less the substrate's.", "conduction_offset_eV": "The film's conduction edge less the substrate's.", "work_of_separation_J_per_m2": "The energy to part the interface into two relaxed slabs, with the film still strained.", "shortest_distance_across_A": "The shortest distance between an atom of the substrate and one of the film.", "interface_dipole_eV": "How far joining raises the film's levels against the substrate's, from where a common vacuum level puts them."}, "search": ["the learned potential PET-MAD, with D3's dispersion, relaxed 32 placings, and has a work of separation of 0.18 J/m² for this one", "Cs₂TeBr₆ ends, before relaxing and in one cell of its face, in CsBr₃, Te at 1.6 Å", "NiBr₂ ends, before relaxing and in one cell of its face, in Br, Ni at 1.4 Å, Br at 2.8 Å", "the potential has no spin, and was given Mg in place of Ni", "in the search, magnetic NiBr₂ kept its bulk's structure throughout"], "other_endings": [], "bonding": "shortest distance across 3.64 Å (Br–Br, the film's atom first); contacts within 1.17 times their covalent radii and 0.7 Å of both atoms' shortest: Br–Cs 2.6 per nm² at 3.79–4.12 Å", "magnetism": ["bulk NiBr₂ is antiferromagnetic, with 1.5 µB on Ni, which came lowest from 4 collinear starts in VASP's r²SCAN before it was relaxed, by 5 meV for each magnetic atom; longer and non-collinear orders weren't tried, and the real crystal's may differ", "in our DFT code's spheres, which differ from VASP's, its magnetic atoms nearest the interface have 1.5 µB on Ni, against 1.5 µB on Ni at the bare face; inside the slab they have 1.5 µB on Ni", "NiBr₂'s cells are counted as magnetic ones, and its slab's moments needn't cancel", "NiBr₂'s spin–orbit shifts are for one arbitrary direction of its spins", "with spins started as in the bulk, the joined cell has 26.0 µB, and its parts 26.0"], "moments_of_the_structures_atoms_bohr_magnetons": [-0.0, 0.0, 0.0, 0.0, 0.0, 0.0, 0.0, 0.0, -0.0, -0.0, 0.0, 0.0, 0.0, 0.0, 0.0, 0.0, 0.0, 0.0, 0.0, 0.0, 0.0, 0.0, 0.0, 0.0, 0.0, 0.0, 0.0, -0.0, 0.0, 0.0, 0.0, -0.0, 0.0, 0.0, 0.0, -0.0, -0.0, 0.0, 0.0, 0.0, 0.0, 0.0, 0.0, 0.0, 0.0, 0.0, 0.0, 0.0, 0.0, 0.0, 0.0, 0.0, 0.0, 0.0, -0.0, 0.0, 0.0, 0.0, -0.0, 0.0, 0.0, 0.0, -0.0, -0.0, 0.0, 0.0, 0.0, 0.0, 0.0, 0.0, 0.0, 0.0, 0.0, 0.0, 0.0, 0.0, 0.0, 0.0, 0.0, 0.0, 0.0, 0.17, 1.54, 0.17, -0.17, -1.54, -0.17, 0.17, 1.54, 0.16, 0.17, 1.54, 0.17, -0.17, -1.54, -0.17, 0.17, 1.54, 0.17, 0.17, 1.54, 0.17, -0.17, -1.54, -0.17, 0.17, 1.54, 0.18, 0.17, 1.54, 0.17, -0.17, -1.54, -0.17, 0.17, 1.54, 0.17, 0.17, 1.54, 0.17, -0.17, -1.54, -0.17, 0.17, 1.54, 0.17, 0.17, 1.54, 0.17, -0.17, -1.54, -0.17, 0.17, 1.54, 0.17, 0.17, 1.54, 0.17, -0.17, -1.54, -0.17, 0.17, 1.54, 0.18, 0.17, 1.54, 0.17, -0.17, -1.54, -0.17, 0.17, 1.54, 0.18, 0.17, 1.54, 0.17, -0.17, -1.54, -0.17, 0.17, 1.54, 0.18, 0.17, 1.54, 0.17, -0.17, -1.54, -0.17, 0.17, 1.54, 0.18, 0.17, 1.54, 0.17, -0.17, -1.54, -0.17, 0.17, 1.54, 0.16, 0.17, 1.54, 0.17, -0.17, -1.54, -0.17, 0.17, 1.54, 0.18, 0.17, 1.54, 0.17, -0.17, -1.54, -0.17, 0.17, 1.54, 0.17], "structure": {"cell_A": [[0.0, 13.323, 0.0], [-11.538, -6.661, 0.0], [0.0, 0.0, 48.0]], "symbols": "Cs Br Br Br Te Br Br Br Cs Cs Br Br Br Te Br Br Br Cs Cs Br Br Br Te Br Br Br Cs Cs Br Br Br Te Br Br Br Cs Cs Br Br Br Te Br Br Br Cs Cs Br Br Br Te Br Br Br Cs Cs Br Br Br Te Br Br Br Cs Cs Br Br Br Te Br Br Br Cs Cs Br Br Br Te Br Br Br Cs Br Ni Br Br Ni Br Br Ni Br Br Ni Br Br Ni Br Br Ni Br Br Ni Br Br Ni Br Br Ni Br Br Ni Br Br Ni Br Br Ni Br Br Ni Br Br Ni Br Br Ni Br Br Ni Br Br Ni Br Br Ni Br Br Ni Br Br Ni Br Br Ni Br Br Ni Br Br Ni Br Br Ni Br Br Ni Br Br Ni Br Br Ni Br Br Ni Br Br Ni Br Br Ni Br Br Ni Br Br Ni Br Br Ni Br Br Ni Br Br Ni Br Br Ni Br Br Ni Br Br Ni Br Br Ni Br", "substrate_atoms": 81, "positions_from_the_learned_potential_A": [[-7.69, 0.0, 7.16], [-5.78, 3.34, 7.01], [-3.85, -0.01, 7.0], [-1.91, 3.34, 7.01], [-3.84, 2.22, 8.54], [-1.94, 1.12, 10.14], [-3.85, 4.42, 10.14], [-5.75, 1.12, 10.14], [-7.69, 4.44, 10.19], [-3.85, 2.22, 13.32], [-9.61, 5.55, 13.32], [-7.69, 2.22, 13.32], [-5.77, 5.55, 13.32], [-7.69, 4.44, 14.89], [-5.77, 3.33, 16.46], [-7.69, 6.66, 16.46], [-9.61, 3.33, 16.46], [-7.69, 0.0, 16.46], [-7.69, 4.39, 19.61], [-1.93, 1.12, 19.59], [-3.83, 4.44, 19.64], [-5.8, 1.08, 19.69], [-7.72, -0.03, 21.29], [-9.61, 5.51, 22.63], [-7.75, 2.19, 22.81], [-5.79, 5.46, 22.75], [-3.84, 2.21, 22.69], [-11.53, 6.66, 7.16], [-9.63, -3.32, 7.01], [-7.69, 6.65, 7.0], [-5.76, -3.32, 7.01], [-7.69, 8.88, 8.54], [-5.79, 7.79, 10.14], [-7.69, -2.24, 10.14], [-9.6, 7.78, 10.14], [-11.53, -2.22, 10.19], [-7.69, -4.44, 13.32], [-1.92, 5.55, 13.32], [-11.54, -4.44, 13.32], [-9.62, -1.11, 13.32], [-0.0, 4.44, 14.89], [-9.62, -3.33, 16.46], [-11.54, -0.0, 16.46], [-1.92, 3.33, 16.46], [-11.54, 6.66, 16.46], [-11.53, -2.23, 19.62], [-5.78, 7.71, 19.63], [-7.7, -2.23, 19.66], [-9.64, 7.75, 19.55], [-0.01, -0.0, 21.16], [-1.92, 5.56, 22.79], [-11.5, -4.43, 22.67], [-9.66, -1.14, 22.79], [-7.7, 8.82, 22.64], [-3.84, 6.66, 7.16], [-1.94, 10.0, 7.01], [-0.0, 6.65, 7.0], [-9.6, 3.34, 7.01], [-11.54, 2.22, 8.54], [-9.63, 1.12, 10.14], [-11.54, 4.42, 10.14], [-1.91, 7.78, 10.14], [-3.84, -2.22, 10.19], [0.0, 8.88, 13.32], [-5.77, -1.11, 13.32], [-3.85, 8.89, 13.32], [-1.93, 12.21, 13.32], [-3.85, -2.22, 14.89], [-1.93, 9.99, 16.46], [-3.85, -0.0, 16.46], [-5.77, -3.33, 16.46], [-3.85, 6.66, 16.46], [-3.88, -2.22, 19.63], [-9.61, 1.08, 19.65], [-0.05, 11.11, 19.57], [-1.97, 7.76, 19.63], [-3.86, 6.63, 21.25], [-5.8, -1.13, 22.83], [-3.91, 8.87, 22.76], [-1.96, -1.08, 22.7], [-0.07, 8.89, 22.61], [-1.13, 9.37, 41.0], [-10.6, 2.19, 39.6], [-0.54, 7.32, 38.21], [-10.6, 2.19, 35.03], [-0.54, 7.32, 33.63], [-1.13, 9.37, 32.23], [-0.54, 7.32, 29.05], [-1.13, 9.37, 27.65], [-10.6, 2.19, 26.26], [-9.12, 3.73, 41.0], [-7.05, 3.22, 39.6], [-8.53, 1.68, 38.21], [-7.05, 3.22, 35.03], [-8.53, 1.68, 33.63], [-9.12, 3.73, 32.23], [-8.53, 1.68, 29.05], [-9.12, 3.73, 27.65], [-7.05, 3.22, 26.26], [-10.01, 0.14, 41.0], [-7.94, -0.37, 39.6], [-9.42, -1.91, 38.21], [-7.94, -0.37, 35.03], [-9.42, -1.91, 33.63], [-10.01, 0.14, 32.23], [-9.42, -1.91, 29.05], [-10.01, 0.14, 27.65], [-7.94, -0.37, 26.26], [-5.57, 4.76, 41.0], [-3.5, 4.24, 39.6], [-4.98, 2.71, 38.21], [-3.5, 4.24, 35.03], [-4.98, 2.71, 33.63], [-5.57, 4.76, 32.23], [-4.98, 2.71, 29.05], [-5.57, 4.76, 27.65], [-3.5, 4.24, 26.26], [-6.46, 1.17, 41.0], [-4.39, 0.66, 39.6], [-5.87, -0.88, 38.21], [-4.39, 0.66, 35.03], [-5.87, -0.88, 33.63], [-6.46, 1.17, 32.23], [-5.87, -0.88, 29.05], [-6.46, 1.17, 27.65], [-4.39, 0.66, 26.26], [-7.35, -2.42, 41.0], [-5.27, -2.93, 39.6], [-6.75, 8.86, 38.21], [-5.27, -2.93, 35.03], [-6.75, 8.86, 33.63], [-7.35, -2.42, 32.23], [-6.75, 8.86, 29.05], [-7.35, -2.42, 27.65], [-5.27, -2.93, 26.26], [-2.02, 5.78, 41.0], [-11.49, -1.39, 39.6], [-1.43, 3.73, 38.21], [-11.49, -1.39, 35.03], [-1.43, 3.73, 33.63], [-2.02, 5.78, 32.23], [-1.43, 3.73, 29.05], [-2.02, 5.78, 27.65], [-11.49, -1.39, 26.26], [-2.91, 2.19, 41.0], [-0.84, 1.68, 39.6], [-2.32, 0.14, 38.21], [-0.84, 1.68, 35.03], [-2.32, 0.14, 33.63], [-2.91, 2.19, 32.23], [-2.32, 0.14, 29.05], [-2.91, 2.19, 27.65], [-0.84, 1.68, 26.26], [-3.8, -1.39, 41.0], [-1.72, 11.42, 39.6], [-3.2, 9.88, 38.21], [-1.72, 11.42, 35.03], [-3.2, 9.88, 33.63], [-3.8, -1.39, 32.23], [-3.2, 9.88, 29.05], [-3.8, -1.39, 27.65], [-1.72, 11.42, 26.26], [-4.68, 8.34, 41.0], [-2.61, 7.83, 39.6], [-4.09, 6.29, 38.21], [-2.61, 7.83, 35.03], [-4.09, 6.29, 33.63], [-4.68, 8.34, 32.23], [-4.09, 6.29, 29.05], [-4.68, 8.34, 27.65], [-2.61, 7.83, 26.26], [-10.9, -3.44, 41.0], [-8.82, -3.96, 39.6], [-10.3, -5.49, 38.21], [-8.82, -3.96, 35.03], [-10.3, -5.49, 33.63], [-10.9, -3.44, 32.23], [-10.3, -5.49, 29.05], [-10.9, -3.44, 27.65], [-8.82, -3.96, 26.26], [-0.25, 12.95, 41.0], [-9.71, 5.78, 39.6], [-11.19, 4.24, 38.21], [-9.71, 5.78, 35.03], [-11.19, 4.24, 33.63], [-0.25, 12.95, 32.23], [-11.19, 4.24, 29.05], [-0.25, 12.95, 27.65], [-9.71, 5.78, 26.26], [-8.23, 7.32, 41.0], [-6.16, 6.81, 39.6], [-7.64, 5.27, 38.21], [-6.16, 6.81, 35.03], [-7.64, 5.27, 33.63], [-8.23, 7.32, 32.23], [-7.64, 5.27, 29.05], [-8.23, 7.32, 27.65], [-6.16, 6.81, 26.26]], "relaxed_positions_A": [[-7.69, 0.0, 7.16], [-5.78, 3.34, 7.01], [-3.85, -0.01, 7.0], [-1.91, 3.34, 7.01], [-3.84, 2.22, 8.54], [-1.94, 1.12, 10.14], [-3.85, 4.42, 10.14], [-5.75, 1.12, 10.14], [-7.69, 4.44, 10.19], [-3.85, 2.22, 13.32], [-9.61, 5.55, 13.32], [-7.69, 2.22, 13.32], [-5.77, 5.55, 13.32], [-7.69, 4.44, 14.89], [-5.77, 3.33, 16.46], [-7.69, 6.66, 16.46], [-9.61, 3.33, 16.46], [-7.69, 0.0, 16.46], [-7.69, 4.39, 19.6], [-1.93, 1.12, 19.59], [-3.83, 4.43, 19.64], [-5.8, 1.08, 19.69], [-7.72, -0.03, 21.28], [-9.6, 5.5, 22.64], [-7.75, 2.19, 22.81], [-5.79, 5.46, 22.75], [-3.84, 2.21, 22.68], [-11.53, 6.66, 7.16], [-9.63, -3.32, 7.01], [-7.69, 6.65, 7.0], [-5.76, -3.32, 7.01], [-7.69, 8.88, 8.54], [-5.79, 7.79, 10.14], [-7.69, -2.24, 10.14], [-9.6, 7.78, 10.14], [-11.53, -2.22, 10.19], [-7.69, -4.44, 13.32], [-1.92, 5.55, 13.32], [-11.54, -4.44, 13.32], [-9.62, -1.11, 13.32], [0.0, 4.44, 14.89], [-9.62, -3.33, 16.46], [-11.54, -0.0, 16.46], [-1.92, 3.33, 16.46], [-11.54, 6.66, 16.46], [-11.54, -2.22, 19.61], [-5.78, 7.72, 19.63], [-7.7, -2.23, 19.66], [-9.64, 7.75, 19.56], [-0.01, 0.0, 21.16], [-1.92, 5.55, 22.8], [-11.5, -4.42, 22.68], [-9.66, -1.14, 22.8], [-7.7, 8.82, 22.63], [-3.84, 6.66, 7.16], [-1.94, 10.0, 7.01], [-0.0, 6.65, 7.0], [-9.6, 3.34, 7.01], [-11.54, 2.22, 8.54], [-9.63, 1.12, 10.14], [-11.54, 4.42, 10.14], [-1.91, 7.78, 10.14], [-3.84, -2.22, 10.19], [0.0, 8.88, 13.32], [-5.77, -1.11, 13.32], [-3.85, 8.89, 13.32], [-1.93, 12.21, 13.32], [-3.85, -2.22, 14.89], [-1.93, 9.99, 16.46], [-3.85, -0.0, 16.46], [-5.77, -3.33, 16.46], [-3.85, 6.66, 16.46], [-3.88, -2.23, 19.62], [-9.62, 1.08, 19.65], [-0.05, 11.11, 19.57], [-1.97, 7.76, 19.64], [-3.86, 6.63, 21.24], [-5.8, -1.13, 22.84], [-3.91, 8.88, 22.77], [-1.96, -1.08, 22.7], [-0.07, 8.89, 22.6], [-1.13, 9.37, 41.03], [-10.6, 2.19, 39.64], [-0.54, 7.32, 38.24], [-10.6, 2.19, 35.06], [-0.54, 7.32, 33.66], [-1.13, 9.37, 32.26], [-0.54, 7.31, 29.05], [-1.14, 9.36, 27.66], [-10.6, 2.2, 26.25], [-9.12, 3.73, 41.03], [-7.05, 3.22, 39.64], [-8.53, 1.68, 38.24], [-7.05, 3.22, 35.06], [-8.53, 1.68, 33.66], [-9.12, 3.73, 32.26], [-8.53, 1.68, 29.04], [-9.12, 3.74, 27.66], [-7.05, 3.23, 26.25], [-10.01, 0.14, 41.03], [-7.94, -0.37, 39.64], [-9.42, -1.91, 38.24], [-7.94, -0.37, 35.06], [-9.42, -1.91, 33.66], [-10.01, 0.14, 32.26], [-9.42, -1.91, 29.04], [-10.0, 0.13, 27.64], [-7.93, -0.37, 26.24], [-5.57, 4.76, 41.03], [-3.5, 4.24, 39.64], [-4.98, 2.71, 38.24], [-3.5, 4.24, 35.06], [-4.98, 2.71, 33.66], [-5.57, 4.76, 32.26], [-4.98, 2.71, 29.05], [-5.57, 4.76, 27.65], [-3.5, 4.24, 26.24], [-6.46, 1.17, 41.03], [-4.39, 0.66, 39.64], [-5.87, -0.88, 38.24], [-4.39, 0.66, 35.06], [-5.87, -0.88, 33.66], [-6.46, 1.17, 32.26], [-5.86, -0.88, 29.04], [-6.46, 1.17, 27.64], [-4.39, 0.66, 26.24], [-7.35, -2.42, 41.03], [-5.27, -2.93, 39.64], [-6.75, 8.86, 38.24], [-5.27, -2.93, 35.06], [-6.75, 8.86, 33.66], [-7.35, -2.42, 32.26], [-6.75, 8.86, 29.05], [-7.34, -2.41, 27.64], [-5.27, -2.94, 26.24], [-2.02, 5.78, 41.03], [-11.49, -1.39, 39.64], [-1.43, 3.73, 38.24], [-11.49, -1.39, 35.06], [-1.43, 3.73, 33.66], [-2.02, 5.78, 32.26], [-1.43, 3.73, 29.05], [-2.02, 5.78, 27.64], [-11.49, -1.4, 26.24], [-2.91, 2.19, 41.03], [-0.84, 1.68, 39.64], [-2.32, 0.14, 38.24], [-0.84, 1.68, 35.06], [-2.32, 0.14, 33.66], [-2.91, 2.19, 32.26], [-2.32, 0.14, 29.05], [-2.91, 2.19, 27.65], [-0.85, 1.67, 26.26], [-3.8, -1.39, 41.03], [-1.72, 11.42, 39.64], [-3.2, 9.88, 38.24], [-1.72, 11.42, 35.06], [-3.2, 9.88, 33.66], [-3.8, -1.39, 32.26], [-3.21, 9.88, 29.05], [-3.79, -1.4, 27.65], [-1.72, 11.41, 26.26], [-4.68, 8.34, 41.03], [-2.61, 7.83, 39.64], [-4.09, 6.29, 38.24], [-2.61, 7.83, 35.06], [-4.09, 6.29, 33.66], [-4.68, 8.34, 32.26], [-4.09, 6.29, 29.04], [-4.68, 8.34, 27.65], [-2.61, 7.83, 26.25], [-10.9, -3.44, 41.03], [-8.82, -3.96, 39.64], [-10.3, -5.49, 38.24], [-8.82, -3.96, 35.06], [-10.3, -5.49, 33.66], [-10.9, -3.44, 32.26], [-10.3, -5.49, 29.05], [-10.91, -3.44, 27.65], [-8.83, -3.95, 26.25], [-0.25, 12.95, 41.03], [-9.71, 5.78, 39.64], [-11.19, 4.24, 38.24], [-9.71, 5.78, 35.06], [-11.19, 4.24, 33.66], [-0.25, 12.95, 32.26], [-11.19, 4.24, 29.05], [-0.25, 12.95, 27.66], [-9.71, 5.79, 26.27], [-8.23, 7.32, 41.03], [-6.16, 6.81, 39.64], [-7.64, 5.27, 38.24], [-6.16, 6.81, 35.06], [-7.64, 5.27, 33.66], [-8.23, 7.32, 32.26], [-7.64, 5.27, 29.06], [-8.23, 7.32, 27.66], [-6.17, 6.81, 26.25]], "largest_force_eV_per_A": 0.051}, "run_times": ["structure search with the learned potential PET-MAD and D3 (198 atoms): 230 s on 16 vCPUs (AMD EPYC).", "r²SCAN+rVV10 potentials and edges of a bulk crystal in our DFT code, 2 runs (6 to 9 atoms): 5 to 11 s each on 16 vCPUs (AMD EPYC, Intel Xeon).", "HSE06 band edges of a bulk crystal in our DFT code, 2 runs (6 to 9 atoms): 14 to 20 s each on 16 vCPUs (AMD EPYC, Intel Xeon).", "r²SCAN+rVV10 relaxation of a slab in our DFT code (198 atoms): 426 s on 60 vCPUs (Intel Xeon).", "r²SCAN+rVV10 single point of a slab in our DFT code (198 atoms): 197 s on 60 vCPUs (Intel Xeon).", "r²SCAN+rVV10 relaxation of a slab in our DFT code, 2 runs (81 to 117 atoms): 47 to 76 s each on 16 vCPUs (AMD EPYC, Intel Xeon).", "r²SCAN+rVV10 single point of a slab in our DFT code, 2 runs (81 to 117 atoms): 42 to 64 s each on 16 vCPUs (Intel Xeon)."]}